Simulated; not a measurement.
{"film": "amorphous In–W oxide (In:W = 14:1)", "defect": "one H in an oxygen vacancy", "series": "Single H atoms in oxygen vacancies in amorphous In–W oxide (In:W = 14:1), from site to site", "method": "Plane-wave PAW DFT in our DFT code, at the one k-point (¼, ¼, ¼) and at the film's own fixed lattice. r²SCAN found the structures, with the middle of a smooth cutoff at 330 eV in the searches and then at 540 eV. HSE06, DD-PBE0 and HISS are single points at those structures, at 510 eV. DD-PBE0 has 1/ε∞ = 0.24 of exact exchange, by the film's calculated ε∞, and HISS is a double range-separated hybrid. An even number of electrons was relaxed without spin, and then tested for a lower magnetic state in r²SCAN, but in the hybrids' single points only at saddles with a narrow gap, and where W has about a fifth or more of r²SCAN's highest filled level. \"HSE06, relaxed\" is no single point, but has each structure converged again in HSE06. At each charge DFT relaxed starting structures about the site, and for a full shell that stayed there a learned potential proposed more. The lowest form at the site was taken, which needn't be the lowest in the cell. Where hops were searched, it then settled, step by step, into any lower minimum that it reaches with its electrons kept, either over less than 0.2 eV or, if that minimum is no hop away, by a way no higher than its lowest hop. Values are for the settled form unless they say otherwise. No search was made for single electrons on one or two W ions, which r²SCAN may not hold. Only forms with the H on metal were searched, and a hydroxyl beside trapped electrons may lie lower, as one did by 1.1 eV in r²SCAN in a cell of amorphous SnO₂. Further electrons count as the defect's if a metal within 4.2 Å of the H has a good share of them, so their trap may be a new bond beside it. Some starts at −1 moved metals, an O or the H by 1 to 3 Å to make room for one, and how fast such a form arises is unknown. The learned potential followed up only the first round of those starts, and only where that gave a new or lower form. A hop moves an O or H by over 1.5 Å to another site, or changes what an H is bonded to. It keeps any trapped electrons at every minimum and saddle on its way, and in r²SCAN has a barrier back of at least 0.15 eV. Its barrier is r²SCAN's highest saddle over the start, with no zero-point energy or correction for images. Where it has several, those within 0.1 eV of that one were tested too, and some lower ones, as where its prefactor is large. Its rate adds the waiting time over any of them that lengthens the wait by a quarter or more in some method. An untested one may still be the slowest. A rate is along that one way, and counts no time in any minimum but the start. A hop's end may fall further. A single hop may be undone, so these aren't the activation energies of diffusion. Climbing-image nudged elastic bands (NEBs) ran towards the likeliest neighbouring minima. A saddle was sought at each hump, and any that converged was relaxed down both sides, until saddles, or NEBs with no hump, joined the two ends, or a few rounds had run. The lowest hops found are given, with each sort of end in turn. Rates are from harmonic transition-state theory with quantum modes and no thermal expansion, times Skodje and Truhlar's tunnelling factor for a parabolic barrier. A prefactor is one saddle's rate divided by exp(−barrier/kT), so it includes the zero-point energy, which the barrier leaves out. Every method's rate has r²SCAN's prefactor, in which any other mode within 15 cm⁻¹ of zero counts as 15. The modes are the whole cell's, at the lower cutoff. Structures and charges are r²SCAN's. A metal counts as bonded to O and to H within 2.65 and 2.45 Å for In and 2.55 and 2.25 Å for W. A bond to O is broken or made if it passes that by 0.15 Å on both sides. Coordinates are in Å from the O, the vacant site, the H or the middle of two H.", "film's_making": "The film is modelled by 6 cubic and periodic cells of 156 atoms, with no surface and no hydrogen of their own. They're fully oxidised (In at +3, W at +6), so no cation dopes them, and they have no carriers. A learned potential cooled each from a melt, at 30 K/ps from 1,900 to 700 K, at no pressure. Its cations began mixed at random, and cells so small can't show whether they would separate. 1 more of this film's cells was dropped for beginning to crystallise. r²SCAN relaxed the cells to zero pressure, though a cube keeps a shear stress, mostly of 1 to 2 GPa, and aged them: it put a vacancy (neutral, and +2) or a proton at each O, or a hydride beside each metal atom, relaxed, undid that and relaxed again, and kept forms that were over 0.04 eV lower with no O–O or metal–metal bond. A wider search can still find lower ones. A sputtered or ALD film isn't made so, and its structure may differ.", "known_errors": "A random sample of defects was repeated, across some tens of amorphous oxides of In or Sn with various other cations. At the same structures, 55 r²SCAN barriers differed in VASP by 0.04 eV (root mean square; 5% of their mean). Against the RPA at the same structures, 227 barriers differed by 14% of their mean in r²SCAN, 8% in HSE06, 7% in DD-PBE0 and 18% in HISS (root mean squares). On average r²SCAN's were 7% lower, and HISS's 7% higher. The following tests are of the same methods in amorphous In–Ga–Zn oxides, and not in this film. At 34 sites r²SCAN's search was repeated with twice the effort and another seed. Of their 50 lowest barriers, 37 stayed within 0.05 eV. The rest moved by a median of 24%, and three several-fold, mostly as the defect began in another form. At the full cutoff and with opposite finite differences, 12 hops' r²SCAN prefactors moved by 0.08 of a decade (root mean square; 20%), but the harmonic approximation itself wasn't tested. Converged again in cells eight times as large, in r²SCAN at the lower cutoff, 61 barriers moved by 0.10 eV (root mean square; 12% of their mean), and most where the defect rearranges the film widely. Nine more had saddles whose filled level lay over r²SCAN's conduction edge or within 0.3 eV of it, and at least four of those ionised. Even with their electrons kept at the defect, the nine fell by 25% on average (17% in HSE06 at those structures), and two by over 75%.", "lab_check": "Nothing that this method gives for defects in this film has been checked against measurements. Against six measured amorphous oxides with Sn or Mg, HSE06's gaps were on average 31% too narrow, and HISS's and DD-PBE0's 12 and 15% off (root mean squares). What follows is of the same method in oxides of In, Ga and Zn alone. We found no measured barrier or rate that is known to be this defect's, so these values are unchecked. Models of films' anneals and transistors' drift that were built on like calculations have missed their tests against measurements.", "cell": {"atoms": "In56 W4 O96", "side_Å": 12.8, "film's_density_g/cm³": 7.04}, "site": "cell 3, site 94 (InW), an O that was chosen at random, apart from its cell's others, but its defect then led to a lower form of the cell, in which it needn't be a typical one", "charges": [{"charge": "+1", "start": {"vacant_O_site_in_the_perfect_film,_which_isn't_the_chosen_one": {"its_metals_(and_how_many_O_each_has)": "In at 2.08 Å (7 O), In at 2.14 Å (6 O), In at 2.18 Å (6 O), In at 2.37 Å (7 O)", "Bader_charge_e": -1.29, "electron's_potential_energy_over_the_mean_at_O_eV": 0.67}, "hydrogen_is": "H on metal", "hydrogen": [{"nearest_O_Å": 2.266, "its_metals": "W at 1.70 Å (6 O)", "Bader_charge_e": -0.25}]}, "search": "108 relaxations at neighbouring places, 39 NEBs and 49 saddles", "ionising": "It can give electrons to the conduction band, as it becomes a hydroxyl. In r²SCAN the lowest such way found has its top 1.02 eV over the start. That is only an upper bound, and has no rate, since the band lies well over its true edge at this k-point.", "hops": [{"hop": "the O about the H rearrange", "saddles_on_the_way": 1, "H_moves_Å": [0.65], "film's_change": {"furthest_move": "O by 1.64 Å", "move_over_0.5_Å": "1 O and 1 In", "bonds_broken": "1 In–O and 1 W–O", "bonds_made": "3 In–O"}, "saddle": {"its_unstable_mode_moves_most": "O", "hydrogen": [{"nearest_O_Å": 2.141, "its_metals": "W at 1.68 Å (6 O)", "Bader_charge_e": -0.22}], "moving_O's_metals": "In at 2.09 Å (6 O), In at 2.14 Å (5 O), In at 2.42 Å (7 O), W at 2.46 Å (6 O)", "atoms_within_3.5_Å_of_the_moving_O_xyz": "O 0.00 0.00 0.00; In 0.78 -1.17 -1.54; In -0.37 1.91 -0.88; In 1.13 0.74 2.00; O -0.96 1.29 1.84; W -1.73 -0.58 1.66; O -0.09 -1.09 2.44; O -0.59 0.57 -2.63; O -1.74 -2.29 0.64; O 2.28 1.87 0.60; O 2.58 -0.89 1.66; O 1.58 -2.80 -0.18; O -3.14 0.21 0.83; O 2.95 -0.88 -1.48; O -2.41 2.14 -1.17", "imaginary_wavenumber_cm⁻¹": 74}, "end": {"hydrogen_is": "H on metal", "hydrogen": [{"nearest_O_Å": 2.218, "its_metals": "W at 1.69 Å (5 O)", "Bader_charge_e": -0.25}]}, "end_over_the_start_eV": {"r²SCAN": 0.13, "HSE06": 0.15, "DD-PBE0": 0.15, "HISS": 0.16, "HSE06, relaxed": 0.15}, "barrier_eV": {"r²SCAN": 0.32, "HSE06": 0.36, "DD-PBE0": 0.36, "HISS": 0.43, "HSE06, relaxed": 0.36}, "barrier's_range_across_methods": {"eV": 0.11, "percent_of_their_mean": 31}, "zero-point_change_eV": -0.04, "rates": {"100 °C": {"prefactor_THz": 44.0, "log10_of_the_rate_per_second": {"r²SCAN": 9.3, "HSE06": 8.7, "DD-PBE0": 8.8, "HISS": 7.8, "HSE06, relaxed": 8.8}, "range_in_decades": 1.5, "H's_rate_over_D's": 1.0}, "250 °C": {"prefactor_THz": 39.0, "log10_of_the_rate_per_second": {"r²SCAN": 10.5, "HSE06": 10.1, "DD-PBE0": 10.1, "HISS": 9.4, "HSE06, relaxed": 10.2}, "range_in_decades": 1.1, "H's_rate_over_D's": 1.0}, "400 °C": {"prefactor_THz": 37.0, "log10_of_the_rate_per_second": {"r²SCAN": 11.2, "HSE06": 10.8, "DD-PBE0": 10.9, "HISS": 10.3, "HSE06, relaxed": 10.9}, "range_in_decades": 0.8, "H's_rate_over_D's": 1.0}}}, {"hop": "H moves among the metals", "saddles_on_the_way": 1, "H_moves_Å": [1.95], "film's_change": {"furthest_move": "In by 0.55 Å", "move_over_0.5_Å": "1 In and 1 O", "bonds_broken": "3 In–O and 1 W–O", "bonds_made": "1 In–O"}, "saddle": {"its_unstable_mode_moves_most": "H", "hydrogen": [{"nearest_O_Å": 2.386, "Bader_charge_e": -0.41}], "atoms_within_3.5_Å_of_the_moving_H_xyz": "H 0.00 0.00 0.00; W -0.34 -1.30 -1.95; O 1.33 -1.62 -1.13; O 0.72 0.82 -2.19; In 1.31 1.24 1.68; O -1.77 -0.26 -2.22; In 2.55 0.21 -1.34; O -1.67 -2.31 -0.59; O -1.15 -1.84 1.97; O 2.08 2.21 -0.11; In 0.39 2.86 -1.22; O -0.37 2.64 1.67; O 3.19 0.10 0.66; O -1.68 2.61 -1.12; O 1.94 -0.62 2.68", "imaginary_wavenumber_cm⁻¹": 850}, "end": {"hydrogen_is": "H on metal", "hydrogen": [{"nearest_O_Å": 2.698, "its_metals": "In at 1.75 Å (5 O)", "Bader_charge_e": -0.35}]}, "end_over_the_start_eV": {"r²SCAN": 0.52, "HSE06": 0.6, "DD-PBE0": 0.6, "HISS": 0.74, "HSE06, relaxed": 0.51}, "barrier_eV": {"r²SCAN": 1.41, "HSE06": 1.63, "DD-PBE0": 1.62, "HISS": 1.95, "HSE06, relaxed": 1.6}, "barrier's_range_across_methods": {"eV": 0.54, "percent_of_their_mean": 33}, "zero-point_change_eV": -0.18, "rates": {"100 °C": {"prefactor_THz": 79000.0, "log10_of_the_rate_per_second": {"r²SCAN": -2.2, "HSE06": -5.1, "DD-PBE0": -5.0, "HISS": -9.4, "HSE06, relaxed": -4.8}, "range_in_decades": 7.2, "H's_rate_over_D's": 4.1}, "250 °C": {"prefactor_THz": 23000.0, "log10_of_the_rate_per_second": {"r²SCAN": 2.8, "HSE06": 0.6, "DD-PBE0": 0.8, "HISS": -2.4, "HSE06, relaxed": 0.9}, "range_in_decades": 5.2, "H's_rate_over_D's": 2.5}, "400 °C": {"prefactor_THz": 14000.0, "log10_of_the_rate_per_second": {"r²SCAN": 5.5, "HSE06": 3.9, "DD-PBE0": 4.0, "HISS": 1.5, "HSE06, relaxed": 4.1}, "range_in_decades": 4.0, "H's_rate_over_D's": 2.0}}, "notes": ["Its prefactor is unusually large, as the modes are much softer at the saddle. The harmonic rate may be too high."]}, {"hop": "H moves among the metals", "saddles_on_the_way": 1, "H_moves_Å": [2.98], "film's_change": {"furthest_move": "O by 0.63 Å", "move_over_0.5_Å": "2 O", "bonds_broken": "3 In–O and 1 W–O", "bonds_made": "3 In–O"}, "saddle": {"its_unstable_mode_moves_most": "H", "hydrogen": [{"nearest_O_Å": 2.377, "its_metals": "In at 1.90 Å (5 O)", "Bader_charge_e": -0.44}], "atoms_within_3.5_Å_of_the_moving_H_xyz": "H 0.00 0.00 0.00; In -0.33 1.01 -1.58; O -0.42 -1.20 -2.01; W 1.05 -1.95 -1.29; O -0.04 2.69 -0.34; O 2.16 0.87 -1.46; O -0.24 -2.85 0.05; O 2.44 -1.67 -0.12; O -2.54 0.53 -1.95; In -0.74 2.83 1.61; O 0.38 -2.07 2.66", "imaginary_wavenumber_cm⁻¹": 374}, "end": {"hydrogen_is": "H on metal", "hydrogen": [{"nearest_O_Å": 2.288, "its_metals": "In at 1.79 Å (5 O), In at 2.19 Å (5 O)", "Bader_charge_e": -0.41}]}, "end_over_the_start_eV": {"r²SCAN": 0.13, "HSE06": 0.13, "DD-PBE0": 0.13, "HISS": 0.2, "HSE06, relaxed": 0.13}, "barrier_eV": {"r²SCAN": 1.65, "HSE06": 1.62, "DD-PBE0": 1.63, "HISS": 1.69, "HSE06, relaxed": 1.58}, "barrier's_range_across_methods": {"eV": 0.11, "percent_of_their_mean": 7}, "zero-point_change_eV": -0.08, "rates": {"100 °C": {"prefactor_THz": 1200.0, "log10_of_the_rate_per_second": {"r²SCAN": -7.2, "HSE06": -6.8, "DD-PBE0": -6.9, "HISS": -7.8, "HSE06, relaxed": -6.3}, "range_in_decades": 1.5, "H's_rate_over_D's": 2.4}, "250 °C": {"prefactor_THz": 740.0, "log10_of_the_rate_per_second": {"r²SCAN": -1.0, "HSE06": -0.7, "DD-PBE0": -0.8, "HISS": -1.5, "HSE06, relaxed": -0.4}, "range_in_decades": 1.1, "H's_rate_over_D's": 1.9}, "400 °C": {"prefactor_THz": 590.0, "log10_of_the_rate_per_second": {"r²SCAN": 2.4, "HSE06": 2.7, "DD-PBE0": 2.6, "HISS": 2.1, "HSE06, relaxed": 2.9}, "range_in_decades": 0.8, "H's_rate_over_D's": 1.6}}}]}], "note_on_the_runs": "A run of rough relaxations has up to four, with the time of all and the steps of the longest.", "run_times": ["rough r²SCAN relaxations of a search, in our DFT code, 60 runs (156 atoms): 398 to 5,028 s each on 4 vCPUs (AMD EPYC, Intel Xeon).", "rough r²SCAN bands, with their saddles and descents, in our DFT code, 100 runs (156 atoms): 210 to 13,320 s each on 4 vCPUs (AMD EPYC, Intel Xeon).", "r²SCAN saddle search and single point, in our DFT code, 4 runs (156 atoms): 379 to 649 s each on 8 vCPUs (AMD EPYC, Intel Xeon).", "single points in HSE06, DD-PBE0, HISS, with the search for lower states, in our DFT code, 6 runs (156 atoms): 45 to 56 s each on one H100.", "HSE06 saddle search and single point, in our DFT code, 3 runs (156 atoms): 39 to 41 s each on one H100.", "r²SCAN relaxation and single point, in our DFT code, 3 runs (156 atoms): 294 to 641 s each on 8 vCPUs (AMD EPYC, Intel Xeon).", "HSE06 relaxation and single point, in our DFT code, 3 runs (156 atoms): 24 to 25 s each on one H100.", "the whole cell's rough r²SCAN force constants, by finite differences, in our DFT code, 4 runs (156 atoms): 167 to 207 s each on one H100."]}